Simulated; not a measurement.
{"series": "Local modes of v_N–H_i(-2) across hosts", "what_changes": "the host", "about": "These values are gathered from the members' own records, and the series may have further members that aren't given here. A pair of members is compared in the methods that have both. The methods disagree on it if two put it in opposite orders, each by more than any stated margin, and it's otherwise too close to tell if one is within that margin. Signs are counted likewise. A percentage is null where the mean size is within the margin. Agreement between methods doesn't show that they're right.", "quantities": [{"quantity": "the harmonic wavenumber of the highest local vibrational mode of the defect's light atoms and their neighbours, in cm⁻¹", "methods_and_checks": ["Plane-wave PAW DFT in VASP, by finite displacements, in cells of 64 to 224 sites. Each method relaxes the defect itself, on one fixed lattice. A mode counts as local only outside the host's phonon bands, so a defect with none may still vibrate faster than one whose mode lies in a gap between them. Another method's value is for the mode that is highest in r²SCAN, though it may not be that method's own highest. It's r²SCAN's value times their ratio, which may be from a smaller cell or fewer k-points. A small v is a vacancy. For modes of H, r²SCAN passed a check against 43 measured lines, mostly stretches, in Si, Ge, III–V and II–VI compounds and oxides. Taking the anharmonic fundamental where one is given, it was 3.3% off on average and 12% at worst, and its changes between defects in one host were 15% off, with the right sign in all 61 that were over 3%. Ten of those stretches have only a harmonic value, which was 5% too high on average. With the same anharmonic shifts, HSE06 was about 4% off (mostly too high), PBEsol 6% (mostly too low) and RPBE 3%."], "members": [{"member": "orthorhombic Si₂N₂O", "note": "In r²SCAN it lies 48% above the host's phonon bands. The light atom with the largest share is H (98%), which is nearest to Si at 1.57 Å.", "r²SCAN": 1794.0, "HSE06": 1790.0, "PBEsol": 1721.0, "RPBE": 1801.0}, {"member": "wurtzite AlN", "note": "In r²SCAN it lies 136% above the host's phonon bands. The light atom with the largest share is H (98%), which is nearest to Al at 1.62 Å and Al at 1.62 Å.", "r²SCAN": 2119.0, "HSE06": 2092.0, "PBEsol": 2021.0, "RPBE": 2048.0}, {"member": "β-Si₃N₄", "note": "In r²SCAN it lies 68% above the host's phonon bands. The light atom with the largest share is H (97%), which is nearest to Si at 1.54 Å.", "r²SCAN": 1885.0, "HSE06": 1888.0, "PBEsol": 1775.0, "RPBE": 1848.0}], "agreement": {"margin": 10.0, "all methods": {"on_each_member's_sign": {"agree": 3, "disagree": 0}, "on_each_pair's_order": {"agree": 3, "disagree": 0}}, "HSE06 against r²SCAN": {"on_each_member's_sign": {"agree": 3, "disagree": 0}, "on_each_pair's_order": {"agree": 3, "disagree": 0}, "mean_difference": -9.33, "mean_absolute_difference_as_percent_of_the_mean_size": 0.6, "mean_absolute_difference_in_changes_between_members_as_percent_of_their_mean_size": 9.2}, "PBEsol against r²SCAN": {"on_each_member's_sign": {"agree": 3, "disagree": 0}, "on_each_pair's_order": {"agree": 3, "disagree": 0}, "mean_difference": -93.7, "mean_absolute_difference_as_percent_of_the_mean_size": 4.8, "mean_absolute_difference_in_changes_between_members_as_percent_of_their_mean_size": 11.4}, "RPBE against r²SCAN": {"on_each_member's_sign": {"agree": 3, "disagree": 0}, "on_each_pair's_order": {"agree": 3, "disagree": 0}, "mean_difference": -33.7, "mean_absolute_difference_as_percent_of_the_mean_size": 2.0, "mean_absolute_difference_in_changes_between_members_as_percent_of_their_mean_size": 24.0}}}]}